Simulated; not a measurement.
{"formula": "CaIn6Te10", "space_group": "C2", "property": "orbital make-up of the electronic states", "method": {"name": "r²SCAN+rVV10, with Löwdin's projections of the states", "program": "our DFT code", "known_error": "In our tests on 61 crystals, our DFT code and VASP agreed within 0.05 eV on a centre and 1 point on a share nine times in ten, but another choice of orbitals often changes a share by 10 to 60% of itself, and typically moves a centre by 0.1 eV, or by 0.3 for an early metal's d and 0.7 for a metal's p."}, "notes": ["Our DFT code projects the states on free atoms' orbitals, made orthogonal by Löwdin's method, and our own script averages over energy, so counts and shares are approximate.", "A shell's centre is the mean energy of the middle 80% of its filled states, over all its element's atoms, and its marks are the means around their 10% and 90% points. Its count includes its share of the bonds, so a formally empty shell has one too.", "Energies are from the valence-band top, and states are counted down to −17 eV. A shell may have gaps between its marks, so its centre is a mean and needn't be a level. Weight in a distant band can pull a mark far out, and the centre too.", "The shares of the highest filled and the lowest empty state are means over any states that are degenerate with them. Those within 0.3 eV can differ, since a flatter band nearby can outweigh that state.", "The rest of the states lies in shells that aren't named, such as most elements' outer s, or in no orbital, as between the atoms. Most metals' empty p shells aren't projected on, so their neighbours' counts and shares take in part of that weight.", "The empty d shell of Ca is projected on for the shares, and not for the counts.", "The d shell of Ca is wide enough to take in part of the neighbours' states, so its weight in the filled states can be too high.", "These states are calculated without spin–orbit coupling, which would split In 5p and Te 5p.", "The remaining notes are on the crystal's structure and ground state.", "The gap in r²SCAN+rVV10 is typically 20 to 30% too narrow, by our tests.", "With spin–orbit coupling a gap in r²SCAN+rVV10 is usually too narrow, so it needn't be nearer the real one than the gap without."], "caution": "The crystal's structure or ground state is in some doubt; see the notes after the results.", "values": {"filled_shells": {"In 5s": {"electrons_per_atom": 1.1, "centre_eV": -5.93, "lower_mark_eV": -11.2, "upper_mark_eV": -3.7}, "In 5p": {"electrons_per_atom": 1.7, "centre_eV": null, "lower_mark_eV": null, "upper_mark_eV": -1.4}, "Te 5s": {"electrons_per_atom": 1.8, "centre_eV": -10.67, "lower_mark_eV": -11.7, "upper_mark_eV": -6.7}, "Te 5p": {"electrons_per_atom": 4.4, "centre_eV": -2.13, "lower_mark_eV": -4.8, "upper_mark_eV": -0.7}}, "shares_within_0.3_eV_of_the_valence_band_top_percent": {"Te 5p": 93, "In 5p": 3, "Ca 3d": 1, "Te 5s": 1, "the rest": 2}, "shares_within_0.3_eV_of_the_conduction_band_bottom_percent": {"Te 5p": 41, "In 5s": 37, "In 5p": 10, "Te 5s": 4, "Ca 3d": 2, "the rest": 5}, "shares_of_the_highest_filled_state_percent": {"Te 5p": 96, "In 5p": 1, "the rest": 2}, "shares_of_the_lowest_empty_state_percent": {"In 5s": 42, "Te 5p": 34, "Te 5s": 13, "Ca 3d": 4, "In 5p": 2, "the rest": 5}}, "structure": {"cell": {"a": 15.385, "b": 15.035, "c": 10.649, "beta": 90.52}, "sites": [["Ca", "4c", 0.1274, 0.0024, 0.2543], ["In", "4c", 0.0377, 0.6623, 0.3291], ["In", "4c", 0.0462, 0.174, 0.8278], ["In", "4c", 0.1439, 0.8604, 0.5736], ["In", "4c", 0.2075, 0.2394, 0.1279], ["In", "4c", 0.216, 0.5243, 0.1569], ["In", "4c", 0.2451, 0.2939, 0.749], ["Te", "2a", 0, 0.0404, 0], ["Te", "2b", 0, 0.9658, 0.5], ["Te", "4c", 0.0541, 0.4897, 0.2508], ["Te", "4c", 0.085, 0.7969, 0.1605], ["Te", "4c", 0.0953, 0.2075, 0.3289], ["Te", "4c", 0.1166, 0.3302, 0.9341], ["Te", "4c", 0.1312, 0.6752, 0.5651], ["Te", "4c", 0.1675, 0.8762, 0.8355], ["Te", "4c", 0.1842, 0.1257, 0.6674], ["Te", "4c", 0.2093, 0.5769, 0.905], ["Te", "4c", 0.2192, 0.4252, 0.5689]], "relaxed_in": "r²SCAN+rVV10", "starting_structure": "a guess, made by putting other elements into another crystal's structure, and relaxing or resizing it with learned potentials"}, "ground_state": {"method": "r²SCAN+rVV10", "program": "our DFT code", "energy_above_hull_meV_per_atom": 6, "magnetic_order": "none"}, "notes_on_the_results": {"notes": ["Part of In 5p lies far down, among the s bands, which pull its lower mark down to −11.0 eV, and can pull its centre too, which comes out at −4.48 eV, so neither is given as a value.", "The remaining notes are on the crystal's structure and ground state.", "The ground state's band edges weren't searched for again with spin–orbit coupling, so its gap with that may be too wide."]}, "run_times": {"this_property": ["Our DFT code, r²SCAN+rVV10 single point with density of states, 2 runs (34 atoms, 3×3×3 k-mesh, 6×6×6 k-mesh for the density of states): 9.5 to 10 min each on 16 vCPUs (AMD EPYC).", "Of these, the runs added for the analysis of the shells (methods run: r²SCAN+rVV10) used 2.8 vCPU-hours.", "Of these, the runs added for the analysis of the band edges (methods run: r²SCAN+rVV10) used 2.5 vCPU-hours.", "A calculation may also rest on runs that weren't added for it."]}}